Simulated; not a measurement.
{"formula": "AuTeO4", "space_group": "C2/m", "property": "elastic stiffness", "method": {"name": "r²SCAN, from the stresses under strains of about 1% with the atoms relaxed, at 0 K", "program": "dft", "known_error": "In our tests of r²SCAN on semiconductors and insulators without moments, the bulk modulus was typically 6% from the measured one (167 crystals), and the shear modulus 4%, mostly too high (57)."}, "notes": ["The constants are the independent ones, in Voigt's notation, with x along a and y in the plane of a and b.", "The first three moduli are a polycrystal's, as Hill's means of Reuss's and Voigt's bounds, and they give the sound speeds and the Debye temperature. The hydrostatic bulk modulus is a single crystal's, in the limit of zero pressure. The minimum conductivity is Cahill's estimate of what vibrations alone would carry in the same solid fully disordered, at high temperature, and isn't the crystal's.", "An elastically stable crystal can still have unstable vibrations.", "The values leave out spin–orbit coupling."], "caution": "Some of these results are doubtful; see the notes after them.", "values": {"bulk_modulus_GPa": 110, "shear_modulus_GPa": 65.9, "young_modulus_GPa": 165, "poisson_ratio": 0.25, "elastically_stable": true, "elastic_constants_GPa": {"C11": 269, "C12": -18.6, "C13": 8.5, "C22": 316, "C23": 111, "C33": 248, "C44": 87.7, "C55": 56.5, "C66": 32.1, "C15": -0.5, "C25": 27.0, "C35": 35.8, "C46": 31.7}, "density_g_per_cm3": 8.36, "hydrostatic_bulk_modulus_GPa": 105, "bulk_modulus_bounds_GPa": [105, 115], "shear_modulus_bounds_GPa": [47.7, 84.1], "universal_anisotropy_index": 3.9, "bulk_over_shear_modulus": 1.67, "young_moduli_along_x_y_z_GPa": [267, 262, 196], "linear_compressibilities_along_x_y_z_per_TPa": [3.78, 2.53, 3.23], "longitudinal_sound_speed_km_per_s": 4.86, "transverse_sound_speed_km_per_s": 2.81, "mean_sound_speed_km_per_s": 3.12, "debye_temperature_K": 396, "minimum_lattice_thermal_conductivity_W_per_m_K": 1.1}, "structure": {"cell": {"a": 7.222, "b": 11.765, "c": 4.743, "beta": 130.03}, "sites": [["Au", "2a", 0, 0, 0], ["Au", "2b", 0, 0.5, 0], ["Te", "4f", 0.25, 0.25, 0.5], ["O", "4g", 0, 0.1772, 0], ["O", "4h", 0, 0.3129, 0.5], ["O", "8j", 0.2467, 0.1169, 0.7145]], "relaxed_in": "r²SCAN", "starting_structure": "a guess, made by putting other elements into another crystal's structure, and relaxing or resizing it with learned potentials"}, "ground_state": {"method": "r²SCAN", "program": "dft", "energy_above_hull_meV_per_atom": 61, "magnetic_order": "none"}, "notes_on_the_results": {"notes": ["The crystal is so anisotropic that its polycrystal's shear modulus, and what follows from that, is only a rough guide.", "The remaining notes are on the crystal's structure and ground state.", "The crystal's relaxation began in space group P2_1/c with 24 atoms in the primitive cell, and ended within 0.03 Å of the higher symmetry of space group C2/m.", "In our tests on compounds of Rh, Ir, Pd, Pt or Au with oxygen or a halogen, so narrow a gap in r²SCAN was typically 45 to 65% narrower than HSE06's, which may itself be too wide."]}, "run_times": {"this_property": ["r²SCAN relaxation in a fixed cell for the elastic constants, 9 runs (12 atoms, 336 k-points): from 10 s (1 step) to 35 s (5 steps) on 16 vCPUs, summing to 3.4 min."]}}